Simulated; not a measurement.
{"material": "P6₃/mmc WS₂(0001) on P6₃/mmc MoSe₂(0001)", "family": "junctions of semiconductors and insulators", "design": {"substrate": "MoSe2", "film": "WS2", "fit": 1}, "method": "One abrupt interface between two stoichiometric slabs in vacuum, at 0 K, with the film strained to the substrate. Indices are on the axes of each space group's standard setting. Each crystal was relaxed beforehand in r²SCAN+rVV10 in VASP. The learned potential PET-MAD ranked its faces and endings, and with D3 chose the arrangement, and but for magnetic metals and some other magnets set the film's thinning and inner displacements and each slab's far face, which DFT holds as they are. r²SCAN+rVV10 in our DFT code (PAW, 480 eV, dipole correction) relaxed up to 6 Å on each side of the interface, and the same atoms of each slab alone, for up to three pairs of endings. The values are those of the pair with the highest work of separation less the cost of its two cuts, which is the potential's less what the bare slabs gain in DFT. Band edges are those of the unstrained bulk crystals in HSE06, plus any spin–orbit shift from r²SCAN in VASP, lined up by the atoms' potentials in each slab's middle, and followed to the interface along any field there.", "check_against_measurements": {"summary": "The valence offsets were compared with published measurements on 103 pairs, whatever face was measured, and the conduction offsets on 40, many of them derived from measured gaps. They were 0.91 and 0.93 eV off (root mean square). Half of the valence offsets were within 0.38 eV, but 19 missed by over 1 eV, and the worst by 3.9 eV. Sorted afterwards, those with a face that is said to be made neutral by a partly filled plane, or with a warning of a field, did no better than predicting no change, and those with a gap of over 6 eV were about 1.2 eV off. The work and the dipole are unchecked. About a fifth of the library was added after this comparison: most of its magnets, ordered alloys and semimetals, every crystal of over 24 atoms, and those with Pr, Nd or a noble gas.", "properties": {"valence offset": {"bar": "missed, with a mean error in a change of 0.92 eV, against a bar of 0.35 and 1.76 for predicting no change", "least_change_taken_as_resolved": "0.95 eV"}, "conduction offset": {"bar": "missed, with a mean error in a change of 0.70 eV, against a bar of 0.35 and 1.42 for predicting no change", "least_change_taken_as_resolved": "0.95 eV"}}}, "warnings": ["Nothing tests how far the two crystals would react in time, or whether this interface could be grown. Other faces, endings or oxygen contents can give very different values."], "caution": "Some of these results are doubtful; see the notes after them.", "substrate": {"formula": "MoSe2", "space_group": "P6_3/mmc", "lattice_lengths_A": [3.31, 3.31, 13.126], "face": "(0001)", "cells_in_the_ending": 1, "outer_planes_before_relaxing": "Se, Mo at 1.7 Å", "on_the_relaxed_bare_face": "each element's outermost atom lies at a depth of 0.0 Å for Se and 1.7 Å for Mo", "hse06_gap_eV": 1.4, "r2scan_rvv10_gap_without_spin_orbit_coupling_eV": 1.0, "spin_orbit_coupling_included": true, "bare_ionisation_energy_eV": 5.4, "bare_electron_affinity_eV": 4.0}, "film": {"formula": "WS2", "space_group": "P6_3/mmc", "lattice_lengths_A": [3.167, 3.167, 12.419], "face": "(0001)", "cells_in_the_ending": 1, "outer_planes_before_relaxing": "S, W at 1.6 Å", "on_the_relaxed_bare_face": "each element's outermost atom lies at a depth of 0.0 Å for S and 1.5 Å for W", "note": "The lattice lengths are the unstrained crystal's, and the bare levels the strained film's.", "hse06_gap_eV": 1.5, "r2scan_rvv10_gap_without_spin_orbit_coupling_eV": 1.11, "spin_orbit_coupling_included": true, "bare_ionisation_energy_eV": 5.69, "bare_electron_affinity_eV": 4.19}, "fit": "1 cell of WS₂(0001) on 1 of MoSe₂(0001), with [1-210] along [11-20], in 9.5 Å² and 24 atoms; the film is strained by +4.5% and +4.5% in the plane and −1.5% along its normal", "values": {"valence_offset_eV": -0.26, "conduction_offset_eV": -0.15, "work_of_separation_J_per_m2": 0.36, "shortest_distance_across_A": 3.67, "interface_dipole_eV": 0.04, "alignment": "staggered (type II), with the lower conduction edge in WS₂ and the higher valence edge in MoSe₂"}, "standard_errors": {}, "definitions": {"valence_offset_eV": "The film's valence edge less the substrate's.", "conduction_offset_eV": "The film's conduction edge less the substrate's.", "work_of_separation_J_per_m2": "The energy to part the interface into two relaxed slabs, with the film still strained.", "shortest_distance_across_A": "The shortest distance between an atom of the substrate and one of the film.", "interface_dipole_eV": "How far joining raises the film's levels against the substrate's, from where a common vacuum level puts them."}, "search": ["the learned potential PET-MAD, with D3's dispersion, relaxed 32 placings, and has a work of separation of 0.43 J/m² for this one", "MoSe₂ ends, before relaxing and in one cell of its face, in Se, Mo at 1.7 Å", "WS₂ ends, before relaxing and in one cell of its face, in S, W at 1.6 Å"], "other_endings": [], "bonding": "shortest distance across 3.67 Å (S–Se, the film's atom first); contacts within 1.17 times their covalent radii and 0.7 Å of both atoms' shortest: none", "structure": {"cell_A": [[3.31, 0.0, 0.0], [-1.655, 2.867, 0.0], [0.0, 0.0, 60.48]], "symbols": "Se Mo Se Se Mo Se Se Mo Se Se Mo Se S W S S W S S W S S W S", "substrate_atoms": 12, "positions_from_the_learned_potential_A": [[1.66, 0.96, 6.52], [0.0, 1.91, 8.17], [1.66, 0.95, 9.82], [0.0, 1.91, 13.11], [1.66, 0.96, 14.77], [0.0, 1.91, 16.43], [1.66, 0.96, 19.67], [0.0, 1.91, 21.33], [1.66, 0.96, 22.99], [0.02, 1.9, 26.3], [1.67, 0.95, 27.95], [0.02, 1.9, 29.6], [0.03, 1.92, 53.96], [1.68, 0.97, 52.44], [0.02, 1.92, 50.92], [1.68, 0.97, 47.84], [0.03, 1.92, 46.32], [1.68, 0.97, 44.79], [0.03, 1.92, 41.73], [1.68, 0.97, 40.2], [0.03, 1.92, 38.68], [0.02, 0.01, 35.74], [1.68, 0.97, 34.22], [0.02, 0.01, 32.7]], "relaxed_positions_A": [[1.66, 0.96, 6.52], [0.0, 1.91, 8.17], [1.66, 0.95, 9.82], [0.0, 1.91, 13.11], [1.66, 0.96, 14.77], [0.0, 1.91, 16.43], [1.66, 0.96, 19.67], [0.0, 1.91, 21.33], [1.66, 0.96, 22.99], [0.02, 1.91, 26.24], [1.67, 0.95, 27.9], [0.02, 1.91, 29.55], [0.02, 1.92, 54.07], [1.68, 0.96, 52.54], [0.02, 1.92, 51.02], [1.68, 0.96, 47.95], [0.02, 1.92, 46.42], [1.68, 0.96, 44.9], [0.03, 1.92, 41.83], [1.68, 0.96, 40.31], [0.02, 1.92, 38.79], [0.02, 0.01, 35.72], [1.68, 0.96, 34.21], [0.02, 0.01, 32.69]], "largest_force_eV_per_A": 0.018}, "notes_on_the_results": {"warnings": ["In the slab of WS₂, the elements' potentials have shifted from the bulk's by amounts that differ by 0.27 eV, and their mean places its edges.", "The joined cell has rearranged, moving an atom of W in WS₂ by 1.9 Å, and another search could end elsewhere.", "Alone, the slab of WS₂ has rearranged, moving an atom of S by 1.9 Å, much as in the joined cell. Its bare levels are that slab's, and the work is measured against it."]}, "run_times": ["structure search with the learned potential PET-MAD and D3 (24 atoms): 141 s on 16 vCPUs (Intel Xeon).", "r²SCAN+rVV10 potentials and edges of a bulk crystal in our DFT code, 2 runs (6 atoms): 5 to 7 s each on 16 vCPUs (AMD EPYC).", "HSE06 band edges of a bulk crystal in our DFT code, 2 runs (6 atoms): 9 to 10 s each on 16 vCPUs (AMD EPYC).", "r²SCAN+rVV10 relaxation of a slab in our DFT code, 3 runs (12 to 24 atoms): 22 to 38 s each on 16 vCPUs (AMD EPYC, Intel Xeon).", "r²SCAN+rVV10 single point of a slab in our DFT code, 3 runs (12 to 24 atoms): 6 to 21 s each on 16 vCPUs (AMD EPYC)."]}